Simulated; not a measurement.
{"series": "Ordered monolayers: R = biphenyl-4-yl; bare anatase TiO₂(101); 2.58 molecules per nm²", "what_changes": "the head", "about": "These values are gathered from the members' own records, and the series may have further members that aren't given here. A pair of members is compared in the methods that have both. The methods disagree on it if two put it in opposite orders, each by more than any stated margin, and it's otherwise too close to tell if one is within that margin. Signs are counted likewise. A percentage is null where the mean size is within the margin. Agreement between methods doesn't show that they're right.", "quantities": [{"quantity": "the energy of the equation, per molecule, in eV", "methods_and_checks": ["Plane-wave PAW DFT in VASP 6.6.1, at 0 K with no vibrations. rev-vdW-DF2 relaxed the structures, and r²SCAN+rVV10, optB88-vdW and BEEF-vdW are single points on those. These calculations missed our marks against measured monolayers, as their changes of work function are off by 69 to 87%, mostly too negative, and their energies are unchecked. A second, harder search of 55 random layers found a packing over 0.1 eV lower for 3 of them, by up to 0.3 eV (16%). It moved their changes of work function, which depend strongly on the packing, by about 0.14 eV (12%) on average, and by up to 1.6 eV."], "members": [{"member": "R–COOH → RCOO* + H*", "rev-vdW-DF2": -1.78, "r²SCAN+rVV10": -2.03, "optB88-vdW": -2.16, "BEEF-vdW": -1.32}, {"member": "R–PO(OH)₂ → RPO₃H* + H*", "rev-vdW-DF2": -2.66, "r²SCAN+rVV10": -2.99, "optB88-vdW": -3.04, "BEEF-vdW": -2.08}, {"member": "R–SH → RS* + H*", "note": "Protons moved as it relaxed. In each cell the molecules have given none to the face, where by the equation they give 1. The values are of the relaxed structure.", "rev-vdW-DF2": -1.46, "r²SCAN+rVV10": -1.6, "optB88-vdW": -1.81, "BEEF-vdW": -1.02}], "agreement": {"margin": 0.1, "all methods": {"on_each_member's_sign": {"agree": 3, "disagree": 0}, "on_each_pair's_order": {"agree": 3, "disagree": 0}}, "r²SCAN+rVV10 against rev-vdW-DF2": {"on_each_member's_sign": {"agree": 3, "disagree": 0}, "on_each_pair's_order": {"agree": 3, "disagree": 0}, "mean_difference": -0.24, "mean_absolute_difference_as_percent_of_the_mean_size": 12.2, "mean_absolute_difference_in_changes_between_members_as_percent_of_their_mean_size": 15.8}, "optB88-vdW against rev-vdW-DF2": {"on_each_member's_sign": {"agree": 3, "disagree": 0}, "on_each_pair's_order": {"agree": 3, "disagree": 0}, "mean_difference": -0.37, "mean_absolute_difference_as_percent_of_the_mean_size": 18.8, "mean_absolute_difference_in_changes_between_members_as_percent_of_their_mean_size": 2.5}, "BEEF-vdW against rev-vdW-DF2": {"on_each_member's_sign": {"agree": 3, "disagree": 0}, "on_each_pair's_order": {"agree": 3, "disagree": 0}, "mean_difference": 0.493, "mean_absolute_difference_as_percent_of_the_mean_size": 25.1, "mean_absolute_difference_in_changes_between_members_as_percent_of_their_mean_size": 11.7}}}, {"quantity": "the change of work function, in eV", "methods_and_checks": ["Plane-wave PAW DFT in VASP 6.6.1, at 0 K with no vibrations. rev-vdW-DF2 relaxed the structures, and r²SCAN+rVV10, optB88-vdW and BEEF-vdW are single points on those. These calculations missed our marks against measured monolayers, as their changes of work function are off by 69 to 87%, mostly too negative, and their energies are unchecked. A second, harder search of 55 random layers found a packing over 0.1 eV lower for 3 of them, by up to 0.3 eV (16%). It moved their changes of work function, which depend strongly on the packing, by about 0.14 eV (12%) on average, and by up to 1.6 eV."], "members": [{"member": "R–COOH → RCOO* + H*", "rev-vdW-DF2": -1.34, "r²SCAN+rVV10": -1.33, "optB88-vdW": -1.35, "BEEF-vdW": -1.28}, {"member": "R–PO(OH)₂ → RPO₃H* + H*", "rev-vdW-DF2": -1.81, "r²SCAN+rVV10": -1.82, "optB88-vdW": -1.81, "BEEF-vdW": -1.74}, {"member": "R–SH → RS* + H*", "note": "Protons moved as it relaxed. In each cell the molecules have given none to the face, where by the equation they give 1. The values are of the relaxed structure.", "rev-vdW-DF2": -1.11, "r²SCAN+rVV10": -1.14, "optB88-vdW": -1.13, "BEEF-vdW": -1.1}], "agreement": {"margin": 0.3, "all methods": {"on_each_member's_sign": {"agree": 3, "disagree": 0}, "on_each_pair's_order": {"agree": 2, "disagree": 0, "too_close_to_tell": 1}}, "r²SCAN+rVV10 against rev-vdW-DF2": {"on_each_member's_sign": {"agree": 3, "disagree": 0}, "on_each_pair's_order": {"agree": 2, "disagree": 0, "too_close_to_tell": 1}, "mean_difference": -0.01, "mean_absolute_difference_as_percent_of_the_mean_size": 1.2, "mean_absolute_difference_in_changes_between_members_as_percent_of_their_mean_size": 5.7}, "optB88-vdW against rev-vdW-DF2": {"on_each_member's_sign": {"agree": 3, "disagree": 0}, "on_each_pair's_order": {"agree": 2, "disagree": 0, "too_close_to_tell": 1}, "mean_difference": -0.01, "mean_absolute_difference_as_percent_of_the_mean_size": 0.7, "mean_absolute_difference_in_changes_between_members_as_percent_of_their_mean_size": 2.9}, "BEEF-vdW against rev-vdW-DF2": {"on_each_member's_sign": {"agree": 3, "disagree": 0}, "on_each_pair's_order": {"agree": 2, "disagree": 0, "too_close_to_tell": 1}, "mean_difference": 0.0467, "mean_absolute_difference_as_percent_of_the_mean_size": 3.3, "mean_absolute_difference_in_changes_between_members_as_percent_of_their_mean_size": 8.6}}}]}